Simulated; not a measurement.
{"material": "amorphous Si₈₀Sr₂₀ oxynitride with 17% N", "family": "silicate, aluminate and oxynitride glasses", "design": {"Al": 0, "Mg": 0, "Sr": 20, "La": 0, "Y": 0, "Sc": 0, "Ta": 0, "Ti": 0, "nitrogen": 17}, "nominal_atomic_percent": {"Si": 30.09, "Sr": 7.52, "O": 51.78, "N": 10.61}, "method": "One small cell of this glass, which a learned potential quenched from the melt. r²SCAN in the DFT code relaxed the atoms without spin, in a cell whose volume the potential had set, and HSE06 was run on the result. A gap lies between a cell's highest filled and lowest empty levels at Γ, so tail and defect states count. The formation energy is from the elements' crystals and O₂ and N₂ molecules, with no correction. The quench is many orders of magnitude faster than any real melt's, and the glass has no hydrogen or pores, so a deposited film may be denser or lighter. This composition may crystallise, unmix or lose nitrogen when it is really melted.", "check_against_measurements": "None of these values has been checked against measurements.", "atoms_in_the_cell": {"N": 8, "O": 40, "Si": 23, "Sr": 6}, "shows_crystalline_order": false, "formation_energy_ev_per_atom": -2.653, "r2scan_gap_ev": 3.146, "hse06_gap_ev": 4.064, "relaxation": {"converged": true, "steps": 6, "energy_change_ev": -0.14, "largest_force_left_ev_per_angstrom": 0.057}, "structure_from_the_learned_potential": {"cubic_cell_side_angstrom": 10.329, "positions_angstrom": {"N": [[3.522, 5.149, 2.582], [10.109, 6.835, 1.682], [3.283, 1.79, 5.629], [1.094, 5.73, 4.035], [3.715, 7.991, 8.667], [8.917, 8.335, 9.684], [6.099, 1.709, 9.96], [7.827, 4.564, 5.842]], "O": [[8.462, 0.562, 0.49], [2.13, 2.988, 3.496], [5.522, 6.414, 3.909], [9.479, 7.744, 4.125], [7.841, 5.787, 8.319], [2.585, 0.364, 3.051], [1.206, 8.11, 9.794], [8.199, 7.346, 6.337], [3.543, 3.79, 0.253], [10.137, 0.975, 3.934], [4.221, 8.696, 3.587], [8.749, 4.244, 1.158], [10.267, 5.803, 9.852], [7.483, 10.303, 8.43], [2.823, 6.327, 0.306], [10.201, 0.179, 8.886], [2.95, 9.499, 6.526], [4.544, 1.845, 3.142], [8.828, 2.035, 5.998], [0.948, 4.348, 1.702], [6.115, 9.636, 0.89], [6.793, 8.584, 4.461], [4.949, 0.601, 7.643], [0.573, 0.744, 6.556], [4.312, 4.314, 5.018], [5.982, 4.007, 2.965], [4.775, 7.748, 6.047], [2.423, 0.999, 8.266], [2.194, 6.974, 6.452], [1.984, 4.31, 6.146], [7.001, 1.63, 2.254], [6.842, 2.48, 7.5], [3.944, 3.553, 7.649], [3.115, 8.917, 1.067], [5.393, 5.761, 0.491], [8.906, 9.707, 5.697], [1.584, 8.283, 3.162], [0.493, 2.731, 8.694], [10.211, 5.878, 6.667], [6.577, 2.274, 4.848]], "Si": [[3.082, 1.695, 3.896], [9.688, 0.828, 5.425], [8.428, 5.742, 6.822], [1.968, 4.561, 2.995], [0.393, 7.17, 3.235], [2.906, 9.104, 2.715], [7.511, 2.974, 6.044], [8.757, 9.976, 9.476], [6.32, 1.197, 8.367], [6.805, 0.731, 0.829], [6.059, 2.425, 3.343], [3.444, 0.677, 6.97], [0.772, 1.311, 8.093], [2.822, 7.872, 10.079], [4.852, 4.987, 3.642], [3.47, 3.5, 6.156], [10.001, 5.214, 1.068], [3.937, 5.218, 0.881], [8.278, 8.334, 5.062], [1.257, 5.716, 5.77], [3.473, 8.0, 7.009], [5.307, 7.887, 4.503], [10.131, 7.429, 0.035]], "Sr": [[1.97, 4.541, 8.82], [9.677, 2.123, 2.028], [0.205, 8.465, 7.324], [6.338, 7.717, 9.565], [6.907, 4.147, 9.792], [3.703, 1.4, 0.205]]}}, "structure_relaxed_by_dft": {"cubic_cell_side_angstrom": 10.329, "positions_angstrom": {"N": [[3.531, 5.127, 2.585], [10.117, 6.832, 1.712], [3.272, 1.803, 5.633], [1.102, 5.739, 4.047], [3.682, 7.992, 8.659], [8.914, 8.365, 9.741], [6.112, 1.733, 9.941], [7.837, 4.552, 5.838]], "O": [[8.452, 0.602, 0.496], [2.109, 2.979, 3.512], [5.545, 6.389, 3.922], [9.493, 7.761, 4.145], [7.873, 5.818, 8.324], [2.609, 0.346, 3.072], [1.202, 8.144, 9.831], [8.176, 7.337, 6.324], [3.502, 3.799, 0.235], [10.135, 0.899, 3.916], [4.221, 8.653, 3.594], [8.77, 4.249, 1.116], [10.282, 5.843, 9.876], [7.504, 10.31, 8.443], [2.827, 6.331, 0.309], [10.205, 0.187, 8.886], [3.019, 9.508, 6.452], [4.53, 1.874, 3.161], [8.865, 2.026, 5.99], [0.952, 4.356, 1.719], [6.083, 9.672, 0.89], [6.785, 8.575, 4.448], [4.954, 0.617, 7.654], [0.574, 0.69, 6.531], [4.31, 4.296, 5.033], [5.987, 4.005, 2.984], [4.777, 7.702, 6.055], [2.416, 0.957, 8.228], [2.177, 7.002, 6.45], [1.985, 4.328, 6.163], [6.965, 1.652, 2.242], [6.859, 2.477, 7.476], [3.908, 3.508, 7.67], [3.138, 8.904, 1.079], [5.392, 5.752, 0.488], [8.881, 9.695, 5.702], [1.595, 8.275, 3.164], [0.511, 2.729, 8.614], [10.214, 5.898, 6.663], [6.598, 2.244, 4.843]], "Si": [[3.082, 1.692, 3.909], [9.689, 0.796, 5.408], [8.404, 5.732, 6.816], [1.971, 4.56, 3.011], [0.394, 7.176, 3.257], [2.921, 9.089, 2.722], [7.54, 2.963, 6.025], [8.768, 10.007, 9.499], [6.348, 1.209, 8.356], [6.788, 0.751, 0.827], [6.049, 2.428, 3.354], [3.463, 0.675, 6.952], [0.773, 1.298, 8.049], [2.811, 7.869, 10.088], [4.857, 4.97, 3.658], [3.456, 3.496, 6.172], [10.012, 5.219, 1.071], [3.936, 5.211, 0.874], [8.267, 8.329, 5.061], [1.256, 5.727, 5.779], [3.465, 8.008, 6.996], [5.312, 7.858, 4.513], [10.138, 7.452, 0.073]], "Sr": [[1.96, 4.569, 8.792], [9.603, 2.159, 2.095], [0.114, 8.418, 7.362], [6.336, 7.739, 9.629], [6.927, 4.151, 9.737], [3.72, 1.446, 0.065]]}}, "run_times": ["a learned potential's quench at 7 K/ps in LAMMPS, 4 melts to a run, 4 runs (396 to 399 atoms): 3,064 to 3,201 s each on 4 vCPUs (AMD EPYC, Intel Xeon).", "a learned potential's quench of 6 small cells in LAMMPS (77 atoms): 163 s on 4 vCPUs (AMD EPYC).", "r²SCAN relaxation, 6 runs (75 to 77 atoms): 22 to 39 s each on 16 vCPUs (AMD EPYC, Intel Xeon).", "r²SCAN single point, 6 runs (75 to 77 atoms): 5 to 20 s each on 16 vCPUs (AMD EPYC, Intel Xeon).", "HSE06 single point, 6 runs (75 to 77 atoms): 10 to 49 s each on 16 vCPUs (AMD EPYC, Intel Xeon)."]}